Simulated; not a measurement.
{"series": "Single impacts of H at 25 eV on amorphous Al₂O₃, along the normal, aimed at point 1 of an evenly scattered sequence", "what_changes": "the surface's ending or coverage, and with it the atoms at the aim", "about": "These values are gathered from the members' own records, and the series may have further members that aren't given here. A pair of members is compared in the methods that have both. The methods disagree on it if two put it in opposite orders, each by more than any stated margin, and it's otherwise too close to tell if one is within that margin. Signs are counted likewise. A percentage is null where the mean size is within the margin. Agreement between methods doesn't show that they're right.", "quantities": [{"quantity": "the greatest kinetic energy of any of the slab's atoms, in eV", "methods_and_checks": ["Each value is from one trajectory of a neutral atom into a slab at rest, by Born–Oppenheimer dynamics in VASP in the functional that is named. It hasn't been checked against measurements."], "members": [{"member": "a rearranged form of amorphous Al₂O₃ with F", "r²SCAN": 1.45}, {"member": "bare amorphous Al₂O₃", "note": "Its own record lists a doubt.", "r²SCAN": 0.81}]}, {"quantity": "the potential energy at the step with the greatest force on the projectile, in eV", "methods_and_checks": ["Single points in VASP on structures from one r²SCAN trajectory for each member, counted from the slab at rest and the projectile far away. All the methods share those structures, and what an impact leaves is partly chance, so their agreement doesn't make a jump between members a trend. No such energy has been checked against a measurement."], "members": [{"member": "a rearranged form of amorphous Al₂O₃ with F", "r²SCAN": 12.66, "r²SCAN+rVV10": 12.59, "PBEsol": 12.24, "RPBE": 12.76}, {"member": "bare amorphous Al₂O₃", "note": "Its own record lists a doubt.", "r²SCAN": 11.39, "r²SCAN+rVV10": 11.34, "PBEsol": 10.78, "RPBE": 11.36}], "agreement": {"margin": 0.2, "all methods": {"on_each_member's_sign": {"agree": 2, "disagree": 0}, "on_each_pair's_order": {"agree": 1, "disagree": 0}}, "r²SCAN+rVV10 against r²SCAN": {"on_each_member's_sign": {"agree": 2, "disagree": 0}, "on_each_pair's_order": {"agree": 1, "disagree": 0}, "mean_difference": -0.06, "mean_absolute_difference_as_percent_of_the_mean_size": 0.5, "mean_absolute_difference_in_changes_between_members_as_percent_of_their_mean_size": 1.6}, "PBEsol against r²SCAN": {"on_each_member's_sign": {"agree": 2, "disagree": 0}, "on_each_pair's_order": {"agree": 1, "disagree": 0}, "mean_difference": -0.515, "mean_absolute_difference_as_percent_of_the_mean_size": 4.3, "mean_absolute_difference_in_changes_between_members_as_percent_of_their_mean_size": 15.0}, "RPBE against r²SCAN": {"on_each_member's_sign": {"agree": 2, "disagree": 0}, "on_each_pair's_order": {"agree": 1, "disagree": 0}, "mean_difference": 0.035, "mean_absolute_difference_as_percent_of_the_mean_size": 0.5, "mean_absolute_difference_in_changes_between_members_as_percent_of_their_mean_size": 10.2}}}]}